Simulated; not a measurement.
{"title": "Ordered monolayers of R–PO(OH)₂ (R = octadecyl) on bare Ni(111)", "method": "Plane-wave PAW DFT in VASP 6.6.1, at 0 K with no vibrations. rev-vdW-DF2 relaxed the structures, and r²SCAN+rVV10, optB88-vdW and BEEF-vdW are single points on those. The three vdW-DFs use VASP's recommended PAW datasets at 500 eV, and r²SCAN+rVV10 harder ones at 600 eV. The single points have real-space projectors, a dipole correction and on a metal a finer mesh of k-points than the relaxations. Smearing is Gaussian, of 0.15 eV on a metal and otherwise 0.03, and energies are extrapolated to none. At each density, rigid molecules with extended chains were packed from random starts, the learned potential PET-MAD-S with D3 relaxed and varied the best of those, and DFT relaxed the lowest few. The free molecule is the lowest of up to four conformers, with its chain extended. The face is a ferromagnet, with collinear spins.", "known_errors": "This kind of calculation missed our marks against measured monolayers, each of which was compared at its measured density, or else at the one with the lowest energy per molecule. For 33 layers the change of work function was off by 0.5 to 0.6 eV (69 to 87%, by the functional), mostly too negative, which is about as poor as guessing one value. Only 8 of those were measured from a clean face, and there rev-vdW-DF2 was off by 0.4 eV (56%). The tilts of 22 were off by 23° (109%), mostly too large. The thicknesses of 13 were off by 18%, and the densities of 18 by 19%, both mostly too small. The energies are unchecked. A second, harder search of 55 random layers found a packing over 0.1 eV lower for 3 of them, by up to 0.3 eV (16%). It moved their changes of work function, which depend strongly on the packing, by about 0.14 eV (12%) on average, and by up to 1.6 eV. Finer k-points moved 16 layers' energies by at most 0.02 eV (0.3% on average). The layer is a perfect crystal with at most three molecules in its cell, on a flat face. So small a cell can space the heads unevenly, which overstates a layer's crowding. A real layer has disordered chains, domains and pinholes, and may rebuild the face, as thiolates do on Cu, Ag and Au by binding adatoms. The search started from the stated form of the head, with acidic protons free to move, so another form may be lower. No barrier to forming the layer, or to its falling apart, was calculated. The energies leave out the entropy that a gas loses on binding, and any solvent, so they don't by themselves say which density forms. ", "face": {"name": "bare Ni(111)", "made": "The slab was cut from the bulk crystal, with 4 atomic layers. The lowest 2 are held at the bulk's places. It keeps the lattice constants of r²SCAN+rVV10, and was relaxed again in each layer's own cell."}, "molecule": {"formula": "C₁₈H₃₉O₃P", "smiles": "OP(=O)(O)CCCCCCCCCCCCCCCCCC", "R": "octadecyl"}, "equation": "R–PO(OH)₂ → RPO₃* + H₂", "notation": "* marks what is on the face, and a negative energy is downhill from the clean face and the gas. A tilt is from the face's normal, and the thickness runs from the clean face's highest atom to each molecule's highest, both other than H, and is averaged over the cell's molecules. The change of work function is that of the vacuum level over the face, against that under the slab. The change of moment is the whole cell's spin less the clean slab's, and is uncertain by about 0.2 μB, a third of a thiolate's.", "layers": [{"molecules_per_nm²": 4.81, "area_per_molecule_Å²": 20.8, "molecules_in_the_cell": 1, "k_points": "10×10, and 7×7 in r²SCAN+rVV10", "energy_of_the_equation_per_molecule_eV": {"rev-vdW-DF2": -2.14, "r²SCAN+rVV10": -2.81, "optB88-vdW": -2.91, "BEEF-vdW": -1.16}, "energy_per_area_in_rev-vdW-DF2_eV_per_nm²": -10.3, "change_of_work_function_eV": {"rev-vdW-DF2": -1.24, "r²SCAN+rVV10": -0.98, "optB88-vdW": -1.13, "BEEF-vdW": -0.98}, "change_of_moment_per_molecule_μB": {"rev-vdW-DF2": 0.7, "r²SCAN+rVV10": 0.1, "optB88-vdW": 0.6, "BEEF-vdW": 0.7}, "work_function_of_the_clean_slab_eV": {"rev-vdW-DF2": 5.37, "r²SCAN+rVV10": 5.0, "optB88-vdW": 5.38, "BEEF-vdW": 5.28}, "tilt_of_each_tail_degrees": [36], "thickness_Å": 21.3, "gauche_bonds_within_the_cell's_tails": 0, "each_molecule's_bonds_to_the_face_Å": ["O–Ni 1.96, O–Ni 1.98, O–Ni 1.99, O–Ni 2.01"], "packings_relaxed_with_the_potential": 80, "DFT's_other_packings_above_it_eV_per_molecule": [0.01, 0.04]}, {"molecules_per_nm²": 3.85, "area_per_molecule_Å²": 26.0, "molecules_in_the_cell": 1, "k_points": "7×10, and 5×8 in r²SCAN+rVV10", "energy_of_the_equation_per_molecule_eV": {"rev-vdW-DF2": -1.81, "r²SCAN+rVV10": -2.3, "optB88-vdW": -2.55, "BEEF-vdW": -1.15}, "energy_per_area_in_rev-vdW-DF2_eV_per_nm²": -7.0, "change_of_work_function_eV": {"rev-vdW-DF2": -0.72, "r²SCAN+rVV10": -0.33, "optB88-vdW": -0.65, "BEEF-vdW": -0.45}, "change_of_moment_per_molecule_μB": {"rev-vdW-DF2": 0.6, "r²SCAN+rVV10": 0.3, "optB88-vdW": 0.5, "BEEF-vdW": 0.6}, "work_function_of_the_clean_slab_eV": {"rev-vdW-DF2": 5.39, "r²SCAN+rVV10": 5.01, "optB88-vdW": 5.39, "BEEF-vdW": 5.28}, "tilt_of_each_tail_degrees": [46], "thickness_Å": 18.8, "gauche_bonds_within_the_cell's_tails": 0, "each_molecule's_bonds_to_the_face_Å": ["O–Ni 1.89, O–Ni 1.89, O–Ni 1.92"], "packings_relaxed_with_the_potential": 80, "DFT's_other_packings_above_it_eV_per_molecule": [0.0, 0.1]}, {"molecules_per_nm²": 3.21, "area_per_molecule_Å²": 31.2, "molecules_in_the_cell": 1, "k_points": "7×9, and 5×6 in r²SCAN+rVV10", "energy_of_the_equation_per_molecule_eV": {"rev-vdW-DF2": -2.18, "r²SCAN+rVV10": -2.72, "optB88-vdW": -2.91, "BEEF-vdW": -1.44}, "energy_per_area_in_rev-vdW-DF2_eV_per_nm²": -7.0, "change_of_work_function_eV": {"rev-vdW-DF2": -0.93, "r²SCAN+rVV10": -0.75, "optB88-vdW": -0.88, "BEEF-vdW": -0.72}, "change_of_moment_per_molecule_μB": {"rev-vdW-DF2": 0.4, "r²SCAN+rVV10": 0.4, "optB88-vdW": 0.4, "BEEF-vdW": 0.5}, "work_function_of_the_clean_slab_eV": {"rev-vdW-DF2": 5.38, "r²SCAN+rVV10": 5.01, "optB88-vdW": 5.39, "BEEF-vdW": 5.27}, "tilt_of_each_tail_degrees": [56], "thickness_Å": 15.7, "gauche_bonds_within_the_cell's_tails": 0, "each_molecule's_bonds_to_the_face_Å": ["O–Ni 1.96, O–Ni 1.96, O–Ni 2.01, O–Ni 2.02"], "packings_relaxed_with_the_potential": 80, "DFT's_other_packings_above_it_eV_per_molecule": [0.02, 0.03]}], "between_the_densities": {"molecules_per_nm²_with_the_lowest_energy_per_molecule": {"rev-vdW-DF2": 3.21, "r²SCAN+rVV10": 4.81, "optB88-vdW": 4.81, "BEEF-vdW": 3.21}, "one_density_is_within_0.05_eV_of_the_lowest_in_every_method": false, "energy_of_each_added_molecule_eV": {"from 3.21 to 3.85 per nm²": {"rev-vdW-DF2": 0.0, "r²SCAN+rVV10": -0.2, "optB88-vdW": -0.7, "BEEF-vdW": 0.3}, "from 3.85 to 4.81 per nm²": {"rev-vdW-DF2": -3.4, "r²SCAN+rVV10": -4.8, "optB88-vdW": -4.4, "BEEF-vdW": -1.2}}, "note": "An added molecule's energy is a small difference between two layers, which magnifies their errors several times."}, "structure_of_one_layer": {"molecules_per_nm²": 4.81, "cell_Å": [[-2.45, 4.244, 0.0], [-4.901, 0.0, 0.0], [0.0, 0.0, 54.0]], "atoms_Å": ["Ni -3.68 3.54 1.00 held", "Ni -2.45 2.83 3.00 held", "Ni -6.13 2.12 5.04", "Ni -4.90 1.39 7.11", "Ni -2.45 1.41 1.00 held", "Ni -1.23 0.71 3.00 held", "Ni -7.33 4.24 5.02", "Ni -6.06 3.51 7.07", "Ni -6.13 3.54 1.00 held", "Ni -4.90 2.83 3.00 held", "Ni -3.70 2.12 5.02", "Ni -2.50 1.47 7.01", "Ni -4.90 1.41 1.00 held", "Ni -3.68 0.71 3.00 held", "Ni -4.90 4.25 5.01", "Ni -3.63 3.53 6.95", "O -2.93 -0.96 8.89", "P -2.09 0.27 9.33", "O -2.79 1.60 8.98", "O -0.67 0.23 8.62", "C -1.74 0.09 11.08", "C -0.80 1.16 11.65", "C -0.35 0.78 13.07", "C 0.59 1.79 13.72", "C 1.04 1.35 15.11", "C 1.99 2.33 15.79", "C 2.45 1.86 17.17", "C 3.40 2.84 17.86", "C 3.86 2.36 19.24", "C 4.81 3.33 19.93", "C 5.28 2.85 21.30", "C 6.22 3.82 22.00", "C 6.69 3.32 23.37", "C 7.63 4.29 24.08", "C 8.08 3.80 25.46", "C 9.01 4.76 26.18", "C 9.44 4.27 27.56", "C 10.35 5.24 28.30", "H -1.28 -0.91 11.16", "H -2.70 0.06 11.63", "H 0.08 1.27 10.98", "H -1.31 2.14 11.65", "H -1.24 0.65 13.71", "H 0.14 -0.21 13.03", "H 0.09 2.77 13.79", "H 1.48 1.94 13.08", "H 0.16 1.19 15.75", "H 1.54 0.36 15.04", "H 1.49 3.32 15.88", "H 2.87 2.50 15.15", "H 2.94 0.88 17.08", "H 1.56 1.69 17.81", "H 4.28 3.02 17.22", "H 2.90 3.82 17.96", "H 4.36 1.38 19.13", "H 2.98 2.18 19.88", "H 4.31 4.32 20.04", "H 5.69 3.52 19.29", "H 5.77 1.86 21.19", "H 4.39 2.66 21.95", "H 5.72 4.80 22.11", "H 7.11 4.00 21.36", "H 7.19 2.34 23.26", "H 5.80 3.14 24.01", "H 7.13 5.28 24.19", "H 8.52 4.48 23.45", "H 7.19 3.61 26.08", "H 8.58 2.82 25.35", "H 8.51 5.75 26.29", "H 9.91 4.95 25.56", "H 8.54 4.06 28.17", "H 9.95 3.29 27.45", "H 10.65 4.85 29.29", "H 11.26 5.45 27.72", "H 9.84 6.21 28.47"]}, "run_times": ["rev-vdW-DF2 relaxation of a molecule in VASP, with the learned potential PET-MAD-S choosing the steps, 3 runs (61 atoms): 573 to 789 s each on 32 vCPUs (AMD EPYC).", "single points of a molecule in VASP, in rev-vdW-DF2, optB88-vdW, BEEF-vdW (61 atoms): 480 s on 32 vCPUs (AMD EPYC).", "single points of a molecule in VASP, in r²SCAN+rVV10 (61 atoms): 666 s on 32 vCPUs (Intel Xeon).", "rev-vdW-DF2 relaxation of a molecule in VASP, with the learned potential PET-MAD-S choosing the steps (2 atoms): 160 s on 8 vCPUs (AMD EPYC).", "single points of a molecule in VASP, in rev-vdW-DF2, optB88-vdW, BEEF-vdW (2 atoms): 206 s on 8 vCPUs (AMD EPYC).", "single points of a molecule in VASP, in r²SCAN+rVV10 (2 atoms): 183 s on 8 vCPUs (AMD EPYC).", "search over packings with the learned potential PET-MAD-S and D3, 3 runs (75 to 83 atoms): 288 to 507 s each on 16 vCPUs (AMD EPYC, Intel Xeon).", "rev-vdW-DF2 relaxation in VASP, with the learned potential PET-MAD-S choosing the steps, 9 runs (75 to 83 atoms): 3,528 to 26,399 s each on 32 vCPUs (AMD EPYC, Intel Xeon).", "rev-vdW-DF2 relaxation in VASP, with the learned potential PET-MAD-S choosing the steps, 6 runs (16 to 24 atoms): 1,330 to 4,301 s each on 16 vCPUs (AMD EPYC, Intel Xeon).", "single points in VASP, in rev-vdW-DF2, optB88-vdW, BEEF-vdW, with spin, 6 runs (16 to 83 atoms): 5,172 to 10,860 s each on 32 vCPUs (AMD EPYC, Intel Xeon).", "single points in VASP, in r²SCAN+rVV10, with spin, 6 runs (16 to 83 atoms): 6,281 to 18,929 s each on 32 vCPUs (AMD EPYC, Intel Xeon)."]}